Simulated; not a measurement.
{"material": "C2/c Al₂Ge₂O₇(100) on C2/c Lu₂SiO₅(11-1)", "family": "junctions of semiconductors and insulators", "design": {"substrate": "Lu2SiO5", "film": "Al2Ge2O7", "fit": 1}, "method": "One abrupt interface between two stoichiometric slabs in vacuum, at 0 K, with the film strained to the substrate. Indices are on the axes of each space group's standard setting. Each crystal was relaxed beforehand in r²SCAN+rVV10 in VASP. The learned potential PET-MAD ranked its faces and endings, and with D3 chose the arrangement, and but for magnetic metals and some other magnets set the film's thinning and inner displacements and each slab's far face, which DFT holds as they are. r²SCAN+rVV10 in our DFT code (PAW, 480 eV, dipole correction) relaxed up to 6 Å on each side of the interface, and the same atoms of each slab alone, for up to three pairs of endings. The values are those of the pair with the highest work of separation less the cost of its two cuts, which is the potential's less what the bare slabs gain in DFT. Band edges are those of the unstrained bulk crystals in HSE06, plus any spin–orbit shift from r²SCAN in VASP, lined up by the atoms' potentials in each slab's middle, and followed to the interface along any field there.", "check_against_measurements": {"summary": "The valence offsets were compared with published measurements on 103 pairs, whatever face was measured, and the conduction offsets on 40, many of them derived from measured gaps. They were 0.91 and 0.93 eV off (root mean square). Half of the valence offsets were within 0.38 eV, but 19 missed by over 1 eV, and the worst by 3.9 eV. Sorted afterwards, those with a face that is said to be made neutral by a partly filled plane, or with a warning of a field, did no better than predicting no change, and those with a gap of over 6 eV were about 1.2 eV off. The work and the dipole are unchecked. About a fifth of the library was added after this comparison: most of its magnets, ordered alloys and semimetals, every crystal of over 24 atoms, and those with Pr, Nd or a noble gas.", "properties": {"valence offset": {"bar": "missed, with a mean error in a change of 0.92 eV, against a bar of 0.35 and 1.76 for predicting no change", "least_change_taken_as_resolved": "0.95 eV"}, "conduction offset": {"bar": "missed, with a mean error in a change of 0.70 eV, against a bar of 0.35 and 1.42 for predicting no change", "least_change_taken_as_resolved": "0.95 eV"}}}, "known_limit": "Where our DFT code holds a lanthanide's 4f shell in the core, it uses pslibrary's PAW files with an added f projector. That projector was set by agreement with VASP, so a repeat in VASP isn't wholly independent.", "warnings": ["The 4f electrons of Lu are held in the core, as for a trivalent atom, by pslibrary's PAW files with an added f projector that was set by agreement with VASP.", "Only those faces of Lu₂SiO₅ that have small cells were tried, so it may have one of lower energy.", "Nothing tests how far the two crystals would react in time, or whether this interface could be grown. Other faces, endings or oxygen contents can give very different values."], "caution": "Some of these results are doubtful; see the notes after them.", "substrate": {"formula": "Lu2SiO5", "space_group": "C2/c", "lattice_lengths_A": [14.141, 6.564, 10.09], "face": "(11-1)", "cells_in_the_ending": 1, "outer_planes_before_relaxing": "LuO₂, LuSiO₃ at 0.9 Å, Lu₂O at 1.6 Å, O₂ at 2.0 Å (the cut goes through a plane of LuO₃, and leaves it partly filled, with LuO₂)", "on_the_relaxed_bare_face": "each element's outermost atom lies at a depth of 0.0 Å for O, 0.3 Å for Lu and 1.0 Å for Si", "hse06_gap_eV": 6.52, "r2scan_rvv10_gap_without_spin_orbit_coupling_eV": 5.37, "spin_orbit_coupling_included": true, "bare_ionisation_energy_eV": 7.15, "bare_electron_affinity_eV": 0.63}, "film": {"formula": "Al2Ge2O7", "space_group": "C2/c", "lattice_lengths_A": [7.105, 7.725, 9.703], "face": "(100)", "cells_in_the_ending": 1, "outer_planes_before_relaxing": "O₄, Ge₂ at 0.3 Å, Al₂ at 0.8 Å, O₂ at 1.3 Å (the cut goes through a plane of Ge₄O₄, and leaves it partly filled, with Ge₂)", "on_the_relaxed_bare_face": "each element's outermost atom lies at a depth of 0.0 Å for O, 0.8 Å for Ge and 0.9 Å for Al", "note": "The lattice lengths are the unstrained crystal's, and the bare levels the strained film's.", "hse06_gap_eV": 5.66, "r2scan_rvv10_gap_without_spin_orbit_coupling_eV": 4.42, "spin_orbit_coupling_included": true, "bare_ionisation_energy_eV": 9.45, "bare_electron_affinity_eV": 3.79}, "fit": "1 cell of Al₂Ge₂O₇(100) on 1 of Lu₂SiO₅(11-1), with [010] along [1-10], in 72.6 Å² and 260 atoms; the film is strained by +1.1% and −4.2% in the plane and +1.5% along its normal", "values": {"valence_offset_eV": -1.17, "conduction_offset_eV": -2.03, "work_of_separation_J_per_m2": 1.39, "shortest_distance_across_A": 1.73, "interface_dipole_eV": 1.14, "alignment": "staggered (type II), with the lower conduction edge in Al₂Ge₂O₇ and the higher valence edge in Lu₂SiO₅"}, "standard_errors": {}, "definitions": {"valence_offset_eV": "The film's valence edge less the substrate's.", "conduction_offset_eV": "The film's conduction edge less the substrate's.", "work_of_separation_J_per_m2": "The energy to part the interface into two relaxed slabs, with the film still strained.", "shortest_distance_across_A": "The shortest distance between an atom of the substrate and one of the film.", "interface_dipole_eV": "How far joining raises the film's levels against the substrate's, from where a common vacuum level puts them."}, "search": ["the learned potential PET-MAD, with D3's dispersion, relaxed 32 placings, and has a work of separation of 1.46 J/m² for this one", "Lu₂SiO₅ ends, before relaxing and in one cell of its face, in LuO₂, LuSiO₃ at 0.9 Å, Lu₂O at 1.6 Å, O₂ at 2.0 Å (the cut goes through a plane of LuO₃, and leaves it partly filled, with LuO₂)", "Al₂Ge₂O₇ ends, before relaxing and in one cell of its face, in O₄, Ge₂ at 0.3 Å, Al₂ at 0.8 Å, O₂ at 1.3 Å (the cut goes through a plane of Ge₄O₄, and leaves it partly filled, with Ge₂)"], "other_endings": [], "bonding": "shortest distance across 1.73 Å (Ge–O, the film's atom first); contacts within 1.17 times their covalent radii and 0.7 Å of both atoms' shortest: Ge–O 2.8 per nm² at 1.73–1.74 Å, O–Si 1.4 per nm² at 1.89 Å, O–Lu 4.1 per nm² at 2.15–2.47 Å", "structure": {"cell_A": [[7.795, 0.0, 0.0], [-0.168, 9.313, 0.0], [0.0, 0.0, 57.6]], "symbols": "O O Lu O O Lu O Si O Lu Lu O O O Si O O Si O O O Lu Lu O Si O Lu O O Lu O O O O Lu O O Lu O Si O Lu Lu O O O Si O O Si O O O Lu Lu O Si O Lu O O Lu O O O O Lu O O Lu O Si O Lu Lu O O O Si O O Si O O O Lu Lu O Si O Lu O O Lu O O O O Lu O O Lu O Si O Lu Lu O O O Si O O Si O O O Lu Lu O Si O Lu O O Lu O O O O O O Ge Ge Al Al O O O O O O Al Al O O O O Ge Ge Ge Ge O O O O Al Al O O O O O O Al Al O O O O Ge Ge Ge Ge O O O O Al Al O O O O O O Al Al O O O O Ge Ge Ge Ge O O O O Al Al O O O O O O Al Al O O O O Ge Ge Ge Ge O O O O Al Al O O O O O O Al Al O O O O Ge Ge Ge Ge O O O O Al Al O O O O O O Al Al Ge Ge O O O O", "substrate_atoms": 128, "positions_from_the_learned_potential_A": [[3.35, 8.35, 7.21], [0.93, 3.57, 7.36], [3.95, 6.33, 7.58], [0.49, 0.86, 7.91], [2.92, 1.81, 8.07], [1.32, 8.33, 8.05], [5.24, 4.66, 7.98], [1.37, 2.22, 8.12], [2.16, 6.2, 8.5], [4.29, 0.45, 8.74], [0.43, 4.94, 8.87], [7.36, 7.1, 8.8], [4.71, 7.14, 9.35], [5.32, 2.29, 9.39], [5.16, 3.9, 9.39], [1.05, 2.71, 9.72], [2.41, 8.71, 9.83], [6.2, 7.62, 9.84], [6.01, 9.22, 9.92], [6.54, 4.28, 10.24], [3.87, 4.37, 10.29], [3.08, 6.43, 10.74], [7.05, 1.83, 10.7], [1.3, 5.29, 10.93], [2.05, 9.25, 11.34], [6.37, 7.04, 11.35], [2.28, 3.3, 11.43], [0.66, 0.2, 11.55], [3.12, 1.27, 11.54], [7.3, 5.18, 12.09], [2.68, 8.06, 12.23], [0.36, 3.14, 12.38], [6.13, 1.33, 12.62], [3.63, 5.74, 12.8], [6.78, 8.57, 12.9], [3.4, 3.17, 13.42], [5.83, 4.28, 13.46], [4.2, 1.12, 13.48], [0.07, 6.77, 13.54], [4.25, 4.53, 13.7], [4.99, 8.49, 14.05], [7.17, 2.66, 14.22], [3.22, 7.34, 14.29], [2.57, 0.09, 14.55], [7.66, 0.18, 14.76], [0.27, 4.58, 15.0], [0.13, 6.19, 15.06], [3.91, 5.03, 15.22], [5.32, 1.78, 15.25], [1.31, 0.62, 15.42], [1.16, 2.23, 15.47], [1.57, 6.63, 15.71], [6.66, 6.72, 15.92], [5.84, 8.78, 16.19], [2.06, 4.15, 16.26], [4.08, 7.63, 16.43], [4.98, 2.28, 16.78], [1.36, 0.04, 16.93], [5.03, 5.69, 16.99], [3.4, 2.53, 17.02], [5.83, 3.64, 17.06], [2.29, 7.55, 17.58], [5.6, 1.07, 17.67], [3.1, 5.48, 17.85], [1.1, 3.69, 18.09], [6.39, 8.1, 18.27], [1.91, 1.62, 18.36], [6.16, 5.54, 18.88], [0.8, 6.64, 18.92], [6.96, 3.49, 18.95], [2.84, 9.14, 19.01], [7.01, 6.89, 19.16], [0.12, 1.54, 19.51], [2.14, 5.02, 19.68], [6.16, 0.39, 19.75], [5.33, 2.46, 20.02], [2.63, 2.54, 20.23], [3.04, 6.94, 20.47], [2.89, 8.56, 20.52], [6.68, 7.4, 20.69], [0.29, 4.14, 20.72], [4.07, 2.98, 20.88], [3.93, 4.6, 20.94], [4.33, 9.0, 21.18], [1.63, 9.08, 21.39], [0.97, 1.83, 21.65], [4.82, 6.52, 21.72], [7.01, 0.68, 21.89], [-0.05, 4.64, 22.24], [4.13, 2.4, 22.4], [0.0, 8.05, 22.46], [6.17, 4.9, 22.48], [0.8, 6.0, 22.52], [5.22, 0.6, 23.04], [0.57, 3.44, 23.14], [5.83, 7.81, 23.28], [3.81, 6.04, 23.57], [1.42, 1.07, 23.67], [4.67, 4.0, 23.83], [1.04, 7.89, 24.5], [3.47, 8.99, 24.25], [1.91, 5.83, 24.56], [5.76, 2.23, 24.49], [1.94, 9.24, 24.59], [2.88, 3.79, 25.0], [4.79, 7.4, 25.23], [1.09, 2.68, 25.17], [0.32, 4.74, 25.64], [5.44, 4.74, 25.73], [6.13, 0.02, 25.63], [5.85, 1.57, 25.96], [1.76, 0.57, 26.07], [3.14, 6.19, 26.32], [6.82, 5.28, 26.46], [6.62, 6.88, 26.37], [7.27, 2.05, 26.64], [4.62, 1.96, 26.96], [3.76, 4.14, 27.07], [-0.15, 8.66, 26.95], [2.09, 2.89, 27.52], [2.92, 7.22, 27.77], [6.85, 4.72, 27.96], [2.98, 0.78, 27.85], [1.33, 7.46, 27.64], [3.82, 8.38, 26.99], [0.2, 3.05, 28.34], [3.26, 5.77, 28.63], [0.81, 0.66, 28.73], [7.03, 5.89, 50.26], [2.76, 1.29, 50.28], [0.2, 8.8, 50.39], [1.71, 4.17, 50.38], [7.45, 7.42, 49.55], [2.31, 2.8, 49.56], [0.59, 5.1, 49.48], [1.46, 0.45, 49.48], [0.74, 2.04, 48.9], [1.25, 6.71, 48.9], [6.33, 7.91, 48.3], [3.43, 3.29, 48.31], [1.62, 0.11, 47.69], [0.42, 4.77, 47.69], [1.55, 6.29, 47.15], [0.44, 1.65, 47.15], [3.06, 7.36, 46.92], [6.69, 2.7, 46.94], [4.37, 0.66, 46.97], [5.45, 5.31, 46.94], [2.98, 3.41, 46.63], [6.79, 8.06, 46.62], [2.81, 9.07, 46.6], [6.86, 4.41, 46.59], [1.65, 2.43, 46.18], [0.33, 7.09, 46.18], [2.74, 5.13, 46.36], [7.1, 0.48, 46.34], [4.24, 6.24, 46.09], [5.56, 1.57, 46.09], [4.34, 2.97, 45.61], [5.43, 7.63, 45.61], [2.24, 9.14, 44.95], [7.46, 4.47, 44.95], [5.55, 1.42, 44.28], [4.24, 6.07, 44.28], [5.45, 7.43, 43.8], [4.3, 2.79, 43.8], [6.94, 8.55, 43.54], [2.76, 3.89, 43.56], [0.49, 1.79, 43.57], [1.5, 6.45, 43.55], [6.87, 4.61, 43.32], [2.84, 9.26, 43.32], [6.86, 0.94, 43.2], [2.93, 5.59, 43.2], [5.45, 3.75, 42.95], [4.27, 8.41, 42.97], [6.62, 6.31, 42.98], [3.17, 1.66, 42.95], [0.32, 7.42, 42.72], [1.64, 2.76, 42.71], [0.39, 4.12, 42.24], [1.53, 8.78, 42.24], [6.26, 1.04, 41.56], [3.55, 5.69, 41.57], [1.63, 2.61, 40.9], [0.32, 7.26, 40.9], [1.53, 8.62, 40.42], [0.38, 3.98, 40.42], [3.19, 0.43, 40.16], [6.64, 5.08, 40.18], [4.36, 2.98, 40.19], [5.37, 7.64, 40.17], [2.95, 5.8, 39.94], [6.89, 1.14, 39.94], [2.94, 2.13, 39.82], [6.8, 6.78, 39.82], [1.53, 4.94, 39.57], [0.52, 0.28, 39.59], [2.7, 7.5, 39.6], [7.05, 2.85, 39.58], [4.19, 8.61, 39.34], [5.52, 3.95, 39.33], [4.26, 5.31, 38.86], [5.58, 0.66, 38.86], [2.34, 2.23, 38.19], [7.43, 6.88, 38.19], [5.5, 3.8, 37.52], [4.19, 8.45, 37.52], [5.58, 0.5, 37.04], [4.25, 5.17, 37.05], [7.07, 1.61, 36.78], [2.72, 6.26, 36.8], [0.44, 4.17, 36.81], [1.45, 8.83, 36.79], [6.83, 6.99, 36.56], [2.97, 2.33, 36.56], [6.82, 3.31, 36.44], [2.88, 7.97, 36.44], [5.41, 6.13, 36.19], [4.4, 1.47, 36.21], [6.58, 8.68, 36.22], [3.13, 4.04, 36.2], [0.44, 0.49, 35.96], [1.6, 5.14, 35.96], [0.33, 6.49, 35.45], [1.65, 1.87, 35.48], [6.19, 3.45, 34.81], [3.52, 8.06, 34.81], [1.55, 4.94, 34.1], [0.48, 0.29, 34.18], [1.62, 1.7, 33.68], [0.32, 6.32, 33.64], [3.08, 2.83, 33.3], [6.62, 7.45, 33.28], [4.22, 5.56, 33.43], [5.61, 0.8, 33.41], [2.93, 8.13, 33.18], [6.77, 3.51, 33.17], [2.89, 4.56, 33.02], [6.83, 9.18, 33.09], [1.56, 7.2, 32.77], [0.38, 2.6, 32.81], [2.82, 0.54, 32.94], [6.97, 5.21, 32.77], [4.27, 1.61, 32.64], [5.44, 6.35, 32.45], [4.28, 7.9, 32.02], [5.38, 3.09, 32.11], [2.57, 4.72, 31.27], [0.1, 0.03, 31.58], [5.25, 5.95, 30.73], [4.38, 1.11, 30.82], [5.29, 2.57, 30.41], [4.4, 8.66, 30.36], [7.43, 0.45, 29.99], [3.86, 5.13, 30.14], [5.95, 8.76, 29.45], [4.38, 3.61, 29.39], [6.89, 2.17, 29.96], [3.14, 8.28, 29.26]], "relaxed_positions_A": [[3.35, 8.35, 7.21], [0.93, 3.57, 7.36], [3.95, 6.33, 7.58], [0.49, 0.86, 7.91], [2.92, 1.81, 8.07], [1.32, 8.33, 8.05], [5.24, 4.66, 7.98], [1.37, 2.22, 8.12], [2.16, 6.2, 8.5], [4.29, 0.45, 8.74], [0.43, 4.94, 8.87], [7.36, 7.1, 8.8], [4.71, 7.14, 9.35], [5.32, 2.29, 9.39], [5.16, 3.9, 9.39], [1.05, 2.71, 9.72], [2.41, 8.71, 9.83], [6.2, 7.62, 9.84], [6.01, 9.22, 9.92], [6.54, 4.28, 10.24], [3.87, 4.37, 10.29], [3.08, 6.43, 10.74], [7.05, 1.83, 10.7], [1.3, 5.29, 10.93], [2.05, 9.25, 11.34], [6.37, 7.04, 11.35], [2.28, 3.3, 11.43], [0.66, 0.2, 11.55], [3.12, 1.27, 11.54], [7.3, 5.18, 12.09], [2.68, 8.06, 12.23], [0.36, 3.14, 12.38], [6.13, 1.33, 12.62], [3.63, 5.74, 12.8], [6.78, 8.57, 12.9], [3.4, 3.17, 13.42], [5.83, 4.28, 13.46], [4.2, 1.12, 13.48], [0.07, 6.77, 13.54], [4.25, 4.53, 13.7], [4.99, 8.49, 14.05], [7.17, 2.66, 14.22], [3.22, 7.34, 14.29], [2.57, 0.09, 14.55], [7.66, 0.18, 14.76], [0.27, 4.58, 15.0], [0.13, 6.19, 15.06], [3.91, 5.03, 15.22], [5.32, 1.78, 15.25], [1.31, 0.62, 15.42], [1.16, 2.23, 15.47], [1.57, 6.63, 15.71], [6.66, 6.72, 15.92], [5.84, 8.78, 16.19], [2.06, 4.15, 16.26], [4.08, 7.63, 16.43], [4.98, 2.28, 16.78], [1.36, 0.04, 16.93], [5.03, 5.69, 16.99], [3.4, 2.53, 17.02], [5.83, 3.64, 17.06], [2.29, 7.55, 17.58], [5.6, 1.07, 17.67], [3.1, 5.48, 17.85], [1.1, 3.69, 18.09], [6.39, 8.1, 18.27], [1.91, 1.62, 18.36], [6.16, 5.54, 18.88], [0.8, 6.64, 18.92], [6.96, 3.49, 18.95], [2.84, 9.14, 19.01], [7.01, 6.89, 19.16], [0.12, 1.54, 19.51], [2.14, 5.02, 19.68], [6.16, 0.39, 19.75], [5.33, 2.46, 20.02], [2.63, 2.54, 20.23], [3.04, 6.94, 20.47], [2.89, 8.56, 20.52], [6.68, 7.4, 20.69], [0.29, 4.14, 20.72], [4.07, 2.98, 20.88], [3.93, 4.6, 20.94], [4.33, 9.0, 21.18], [1.63, 9.08, 21.39], [0.97, 1.83, 21.65], [4.82, 6.52, 21.72], [7.01, 0.68, 21.89], [-0.05, 4.64, 22.24], [4.13, 2.4, 22.4], [0.0, 8.05, 22.46], [6.17, 4.9, 22.48], [0.8, 6.0, 22.52], [5.22, 0.6, 23.04], [0.57, 3.44, 23.14], [5.85, 7.82, 23.28], [3.82, 6.03, 23.57], [1.44, 1.08, 23.65], [4.67, 4.0, 23.8], [1.03, 7.91, 24.54], [3.49, 8.95, 24.21], [1.92, 5.81, 24.52], [5.67, 2.21, 24.48], [1.97, 9.26, 24.55], [2.89, 3.81, 24.99], [4.8, 7.39, 25.2], [1.12, 2.7, 25.13], [0.34, 4.74, 25.61], [5.44, 4.72, 25.69], [6.12, 0.0, 25.66], [5.85, 1.57, 25.96], [1.83, 0.61, 26.02], [3.14, 6.19, 26.28], [6.82, 5.25, 26.42], [6.62, 6.86, 26.32], [7.29, 2.08, 26.55], [4.65, 1.97, 26.99], [3.75, 4.14, 27.02], [-0.04, 8.6, 26.72], [2.1, 2.89, 27.5], [2.91, 7.22, 27.72], [6.83, 4.67, 27.92], [2.99, 0.79, 27.8], [1.32, 7.41, 27.62], [3.81, 8.39, 26.95], [0.21, 3.02, 28.26], [3.34, 5.8, 28.59], [0.77, 0.63, 28.59], [7.05, 5.91, 50.21], [2.79, 1.3, 50.23], [0.22, 8.81, 50.34], [1.73, 4.19, 50.33], [7.47, 7.43, 49.5], [2.34, 2.81, 49.51], [0.61, 5.11, 49.43], [1.48, 0.46, 49.43], [0.76, 2.06, 48.85], [1.27, 6.73, 48.85], [6.35, 7.93, 48.25], [3.46, 3.31, 48.26], [1.64, 0.12, 47.64], [0.44, 4.78, 47.64], [1.57, 6.3, 47.1], [0.46, 1.66, 47.1], [3.08, 7.38, 46.87], [6.71, 2.71, 46.89], [4.39, 0.68, 46.92], [5.47, 5.33, 46.89], [3.0, 3.43, 46.58], [6.81, 8.08, 46.57], [2.83, 9.09, 46.55], [6.88, 4.43, 46.54], [1.68, 2.44, 46.13], [0.35, 7.1, 46.13], [2.76, 5.15, 46.31], [7.12, 0.49, 46.29], [4.26, 6.26, 46.04], [5.58, 1.59, 46.04], [4.36, 2.99, 45.56], [5.45, 7.64, 45.56], [2.26, 9.16, 44.9], [7.48, 4.48, 44.9], [5.57, 1.43, 44.22], [4.26, 6.09, 44.23], [5.47, 7.45, 43.74], [4.32, 2.8, 43.75], [6.96, 8.57, 43.49], [2.78, 3.9, 43.51], [0.51, 1.81, 43.51], [1.52, 6.46, 43.5], [6.89, 4.62, 43.27], [2.86, 9.28, 43.27], [6.88, 0.95, 43.15], [2.95, 5.61, 43.15], [5.47, 3.77, 42.9], [4.29, 8.42, 42.92], [6.64, 6.32, 42.92], [3.19, 1.67, 42.9], [0.34, 7.44, 42.67], [1.66, 2.77, 42.66], [0.41, 4.14, 42.19], [1.56, 8.8, 42.19], [6.28, 1.06, 41.51], [3.57, 5.71, 41.52], [1.65, 2.62, 40.85], [0.34, 7.28, 40.85], [1.55, 8.64, 40.37], [0.4, 3.99, 40.37], [3.21, 0.44, 40.11], [6.66, 5.09, 40.13], [4.38, 3.0, 40.14], [5.39, 7.65, 40.12], [2.97, 5.81, 39.89], [6.91, 1.16, 39.89], [2.96, 2.14, 39.77], [6.82, 6.8, 39.77], [1.55, 4.96, 39.52], [0.54, 0.3, 39.54], [2.72, 7.51, 39.55], [7.07, 2.86, 39.53], [4.21, 8.63, 39.29], [5.54, 3.96, 39.28], [4.28, 5.33, 38.81], [5.6, 0.68, 38.81], [2.36, 2.25, 38.13], [7.45, 6.9, 38.14], [5.53, 3.81, 37.47], [4.21, 8.47, 37.47], [5.6, 0.51, 36.99], [4.27, 5.18, 37.0], [7.09, 1.63, 36.73], [2.74, 6.28, 36.75], [0.46, 4.19, 36.76], [1.47, 8.84, 36.74], [6.85, 7.0, 36.51], [2.99, 2.35, 36.51], [6.84, 3.33, 36.39], [2.9, 7.99, 36.39], [5.43, 6.14, 36.14], [4.42, 1.49, 36.16], [6.6, 8.7, 36.17], [3.15, 4.05, 36.15], [0.46, 0.51, 35.91], [1.62, 5.15, 35.9], [0.35, 6.51, 35.41], [1.68, 1.88, 35.44], [6.22, 3.45, 34.76], [3.56, 8.08, 34.78], [1.6, 4.98, 34.07], [0.5, 0.33, 34.13], [1.65, 1.73, 33.63], [0.35, 6.34, 33.59], [3.12, 2.85, 33.28], [6.66, 7.48, 33.22], [4.28, 5.58, 33.43], [5.66, 0.81, 33.36], [2.97, 8.15, 33.15], [6.8, 3.52, 33.12], [2.95, 4.59, 32.99], [6.88, 9.21, 32.99], [1.58, 7.25, 32.76], [0.43, 2.65, 32.77], [2.86, 0.56, 32.93], [6.99, 5.22, 32.76], [4.31, 1.63, 32.6], [5.47, 6.36, 32.41], [4.29, 7.89, 31.98], [5.42, 3.09, 32.06], [2.61, 4.77, 31.26], [0.18, 0.1, 31.51], [5.3, 5.9, 30.72], [4.38, 1.14, 30.81], [5.3, 2.57, 30.34], [4.36, 8.69, 30.34], [7.44, 0.4, 29.89], [3.9, 5.15, 30.1], [5.93, 8.69, 29.53], [4.35, 3.6, 29.36], [6.89, 2.13, 29.87], [3.11, 8.33, 29.23]], "largest_force_eV_per_A": 0.025}, "notes_on_the_results": {"warnings": ["Lu₂SiO₅'s bare levels, and so the dipole, are those of its partly filled plane, and may be far from a real surface's. So may the line-up, where the crystals hardly bond.", "Al₂Ge₂O₇'s bare levels, and so the dipole, are those of its partly filled plane, and may be far from a real surface's. So may the line-up, where the crystals hardly bond.", "The joined cell has rearranged, moving an atom of O in Al₂Ge₂O₇ by 1.9 Å, and another search could end elsewhere.", "The crystals have begun to react or mix, and the values include that. These atoms have lost at least half of their shortest bonds to their own crystal, and are bonded to the other: 1 O of Al₂Ge₂O₇ (from Ge to Si)."]}, "run_times": ["structure search with the learned potential PET-MAD and D3 (260 atoms): 1,267 s on 16 vCPUs (AMD EPYC).", "r²SCAN+rVV10 potentials and edges of a bulk crystal in our DFT code (32 atoms): 26 s on 16 vCPUs (AMD EPYC).", "HSE06 band edges of a bulk crystal in our DFT code (32 atoms): 62 s on 60 vCPUs (AMD EPYC).", "r²SCAN+rVV10 potentials and edges of a bulk crystal in our DFT code (22 atoms): 6 s on 16 vCPUs (AMD EPYC).", "HSE06 band edges of a bulk crystal in our DFT code (22 atoms): 12 s on 60 vCPUs (AMD EPYC).", "r²SCAN+rVV10 relaxation of a slab in our DFT code, 3 runs (128 to 260 atoms): 515 to 4,403 s each on 16 vCPUs (Intel Xeon).", "r²SCAN+rVV10 single point of a slab in our DFT code, 2 runs (128 to 260 atoms): 221 to 1,855 s each on 16 vCPUs (Intel Xeon).", "r²SCAN+rVV10 relaxation of a slab in our DFT code (132 atoms): 49 s on 16 vCPUs (AMD EPYC).", "r²SCAN+rVV10 single point of a slab in our DFT code (132 atoms): 76 s on 16 vCPUs (Intel Xeon)."]}